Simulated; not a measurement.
{"material": "Pnma CaZrO₃(001) on Fd-3m ZnGa₂O₄(110)", "family": "junctions of semiconductors and insulators", "design": {"substrate": "ZnGa2O4", "film": "CaZrO3", "fit": 1}, "method": "One abrupt interface between two stoichiometric slabs in vacuum, at 0 K, with the film strained to the substrate. Indices are on the axes of each space group's standard setting. Each crystal was relaxed beforehand in r²SCAN+rVV10 in VASP. The learned potential PET-MAD ranked its faces and endings, and with D3 chose the arrangement, and but for magnetic metals and some other magnets set the film's thinning and inner displacements and each slab's far face, which DFT holds as they are. r²SCAN+rVV10 in our DFT code (PAW, 480 eV, dipole correction) relaxed up to 6 Å on each side of the interface, and the same atoms of each slab alone, for up to three pairs of endings. The values are those of the pair with the highest work of separation less the cost of its two cuts, which is the potential's less what the bare slabs gain in DFT. Band edges are those of the unstrained bulk crystals in HSE06, plus any spin–orbit shift from r²SCAN in VASP, lined up by the atoms' potentials in each slab's middle, and followed to the interface along any field there.", "check_against_measurements": {"summary": "The valence offsets were compared with published measurements on 103 pairs, whatever face was measured, and the conduction offsets on 40, many of them derived from measured gaps. They were 0.91 and 0.93 eV off (root mean square). Half of the valence offsets were within 0.38 eV, but 19 missed by over 1 eV, and the worst by 3.9 eV. Sorted afterwards, those with a face that is said to be made neutral by a partly filled plane, or with a warning of a field, did no better than predicting no change, and those with a gap of over 6 eV were about 1.2 eV off. The work and the dipole are unchecked. About a fifth of the library was added after this comparison: most of its magnets, ordered alloys and semimetals, every crystal of over 24 atoms, and those with Pr, Nd or a noble gas.", "properties": {"valence offset": {"bar": "missed, with a mean error in a change of 0.92 eV, against a bar of 0.35 and 1.76 for predicting no change", "least_change_taken_as_resolved": "0.95 eV"}, "conduction offset": {"bar": "missed, with a mean error in a change of 0.70 eV, against a bar of 0.35 and 1.42 for predicting no change", "least_change_taken_as_resolved": "0.95 eV"}}}, "known_limit": "Our DFT code often warns that a k-mesh, which is shifted off Γ, lacks the crystal's symmetry. For 107 bulk crystals with that warning, the HSE06 gaps were within 0.1 eV of VASP's. Its effect on the slabs is untested.", "warnings": ["Nothing tests how far the two crystals would react in time, or whether this interface could be grown. Other faces, endings or oxygen contents can give very different values."], "caution": "Some of these results are doubtful; see the notes after them.", "substrate": {"formula": "ZnGa2O4", "space_group": "Fd-3m", "lattice_lengths_A": [8.322, 8.322, 8.322], "face": "(110)", "cells_in_the_ending": 1, "outer_planes_before_relaxing": "GaO₂, Zn₂Ga₂O₄ at 1.6 Å, Ga₂O₄ at 3.1 Å (the cut goes through a plane of Ga₂O₄, and leaves it partly filled, with GaO₂)", "on_the_relaxed_bare_face": "each element's outermost atom lies at a depth of 0.0 Å for O, 0.4 Å for Ga and 1.4 Å for Zn", "hse06_gap_eV": 4.42, "r2scan_rvv10_gap_without_spin_orbit_coupling_eV": 3.2, "spin_orbit_coupling_included": true, "bare_ionisation_energy_eV": 8.62, "bare_electron_affinity_eV": 4.2}, "film": {"formula": "CaZrO3", "space_group": "Pnma", "lattice_lengths_A": [5.766, 7.999, 5.572], "face": "(001)", "cells_in_the_ending": 1, "outer_planes_before_relaxing": "O₂, O at 0.5 Å, Ca₂Zr₂ at 1.1 Å, O at 1.7 Å", "on_the_relaxed_bare_face": "each element's outermost atom lies at a depth of 0.0 Å for O, 0.6 Å for Ca and 0.9 Å for Zr", "note": "The lattice lengths are the unstrained crystal's, and the bare levels the strained film's.", "hse06_gap_eV": 5.63, "r2scan_rvv10_gap_without_spin_orbit_coupling_eV": 4.57, "spin_orbit_coupling_included": true, "bare_ionisation_energy_eV": 6.93, "bare_electron_affinity_eV": 1.3}, "fit": "1 cell of CaZrO₃(001) on 1 of ZnGa₂O₄(110), with [100] along [1-10], in 49.0 Å² and 168 atoms; the film is strained by +4.0% and +2.1% in the plane and −2.3% along its normal", "values": {"valence_offset_eV": 0.09, "conduction_offset_eV": 1.31, "work_of_separation_J_per_m2": 2.51, "shortest_distance_across_A": 1.86, "interface_dipole_eV": -1.59, "alignment": "between types I and II, as the two valence edges are nearly level"}, "standard_errors": {}, "definitions": {"valence_offset_eV": "The film's valence edge less the substrate's.", "conduction_offset_eV": "The film's conduction edge less the substrate's.", "work_of_separation_J_per_m2": "The energy to part the interface into two relaxed slabs, with the film still strained.", "shortest_distance_across_A": "The shortest distance between an atom of the substrate and one of the film.", "interface_dipole_eV": "How far joining raises the film's levels against the substrate's, from where a common vacuum level puts them."}, "search": ["the learned potential PET-MAD, with D3's dispersion, relaxed 32 placings, and has a work of separation of 2.56 J/m² for this one", "ZnGa₂O₄ ends, before relaxing and in one cell of its face, in GaO₂, Zn₂Ga₂O₄ at 1.6 Å, Ga₂O₄ at 3.1 Å (the cut goes through a plane of Ga₂O₄, and leaves it partly filled, with GaO₂)", "CaZrO₃ ends, before relaxing and in one cell of its face, in O₂, O at 0.5 Å, Ca₂Zr₂ at 1.1 Å, O at 1.7 Å"], "other_endings": [], "bonding": "shortest distance across 1.86 Å (O–Ga, the film's atom first); contacts within 1.17 times their covalent radii and 0.7 Å of both atoms' shortest: O–Ga 4.1 per nm² at 1.86–1.97 Å, O–Zn 2.0 per nm² at 1.95 Å, Zr–O 4.1 per nm² at 2.08–2.10 Å, Ca–O 4.1 per nm² at 2.27–2.63 Å", "structure": {"cell_A": [[5.885, 0.0, 0.0], [0.0, 8.322, 0.0], [0.0, 0.0, 53.76]], "symbols": "O Ga O Zn Zn Ga Ga O O O O O O Ga Ga O O Zn Zn Ga Ga O O O O O O Ga Ga O O Zn Zn Ga Ga O O O O O O Ga Ga O O Zn Zn Ga Ga O O O O O O Ga Ga O O Zn Zn Ga Ga O O O O O O Ga Ga O O Zn Zn Ga Ga O O O O O O Ga Ga O O Zn Zn Ga Ga O O O O O Ga O O O O Ca Zr Zr Ca O O O O O O Ca Zr Zr Ca O O O O O O Ca Zr Zr Ca O O O O O O Ca Zr Zr Ca O O O O O O Ca Zr Zr Ca O O O O O O Ca Zr Zr Ca O O O O O O Ca Zr Zr Ca O O O", "substrate_atoms": 98, "positions_from_the_learned_potential_A": [[2.95, 4.87, 7.14], [2.95, 3.18, 7.56], [2.94, 1.29, 7.52], [2.94, 6.18, 8.53], [5.88, 3.94, 9.14], [1.6, 0.92, 8.92], [4.28, 0.91, 8.92], [4.34, 2.92, 8.89], [4.46, 7.41, 8.84], [1.55, 2.93, 8.89], [1.43, 7.41, 8.84], [2.94, 1.16, 10.29], [0.0, 0.96, 10.03], [0.0, 7.22, 10.1], [2.94, 3.12, 10.37], [2.94, 5.07, 10.4], [0.0, 5.3, 10.42], [5.88, 2.03, 11.74], [2.94, 8.23, 11.81], [4.4, 5.24, 11.75], [1.49, 5.24, 11.76], [1.31, 7.18, 11.74], [1.58, 3.22, 11.77], [4.57, 7.18, 11.74], [4.31, 3.22, 11.77], [0.0, 5.3, 13.08], [2.94, 5.11, 13.08], [2.94, 3.12, 13.22], [0.0, 7.28, 13.22], [0.0, 0.95, 13.35], [2.94, 1.14, 13.35], [2.94, 6.24, 14.69], [0.0, 4.16, 14.69], [1.47, 1.04, 14.69], [4.41, 1.04, 14.69], [4.28, 3.03, 14.69], [4.55, 7.38, 14.69], [1.61, 3.03, 14.69], [1.34, 7.38, 14.69], [2.94, 1.14, 16.03], [0.0, 0.95, 16.03], [0.0, 7.28, 16.16], [2.94, 3.12, 16.16], [2.94, 5.11, 16.3], [0.0, 5.3, 16.3], [0.0, 2.08, 17.63], [2.94, 0.0, 17.63], [4.41, 5.2, 17.63], [1.47, 5.2, 17.63], [1.34, 7.19, 17.63], [1.61, 3.22, 17.63], [4.55, 7.19, 17.63], [4.28, 3.22, 17.63], [0.0, 5.3, 18.97], [2.94, 5.11, 18.97], [2.94, 3.12, 19.1], [0.0, 7.28, 19.1], [0.0, 0.95, 19.24], [2.94, 1.14, 19.24], [2.94, 6.24, 20.57], [0.0, 4.16, 20.57], [1.47, 1.04, 20.57], [4.41, 1.04, 20.57], [4.28, 3.03, 20.57], [4.55, 7.38, 20.57], [1.61, 3.03, 20.57], [1.34, 7.38, 20.57], [2.94, 1.14, 21.91], [0.0, 0.95, 21.91], [0.0, 7.28, 22.05], [2.94, 3.12, 22.05], [2.94, 5.11, 22.18], [0.0, 5.3, 22.18], [5.88, 2.06, 23.51], [2.95, 8.29, 23.48], [4.42, 5.21, 23.51], [1.46, 5.21, 23.5], [1.33, 7.18, 23.53], [1.58, 3.22, 23.47], [4.56, 7.18, 23.54], [4.28, 3.21, 23.51], [5.88, 5.29, 24.89], [2.94, 5.07, 24.83], [2.91, 3.09, 24.88], [0.02, 7.26, 25.05], [0.01, 0.97, 25.18], [2.92, 1.15, 25.08], [2.91, 6.33, 26.33], [0.04, 4.29, 26.57], [1.45, 0.98, 26.51], [4.38, 1.03, 26.34], [4.38, 3.0, 26.5], [4.51, 7.44, 26.41], [1.59, 3.02, 26.34], [1.32, 7.38, 26.48], [3.07, 1.13, 27.73], [2.9, 3.32, 27.63], [3.24, 5.16, 27.88], [3.97, 1.19, 46.62], [3.97, 4.97, 46.62], [2.27, 7.24, 46.08], [5.15, 3.08, 45.93], [2.26, 5.18, 45.73], [2.26, 0.99, 45.73], [4.79, 7.25, 46.02], [1.68, 3.08, 45.65], [0.23, 0.56, 44.82], [0.23, 5.61, 44.82], [3.06, 0.74, 43.95], [3.06, 5.42, 43.95], [4.75, 3.08, 43.68], [1.69, 7.24, 43.23], [5.03, 5.16, 43.13], [5.04, 1.01, 43.13], [2.43, 3.08, 42.95], [5.21, 7.25, 42.58], [0.84, 1.5, 42.03], [0.84, 4.67, 42.02], [3.82, 1.47, 41.44], [3.82, 4.69, 41.44], [2.29, 7.25, 40.93], [5.33, 3.08, 40.48], [2.05, 5.16, 40.38], [2.06, 1.0, 40.38], [4.66, 7.24, 40.29], [1.83, 3.08, 39.83], [0.29, 0.53, 39.32], [0.29, 5.64, 39.32], [3.23, 0.53, 38.72], [3.24, 5.64, 38.72], [4.77, 3.08, 38.21], [1.72, 7.25, 37.76], [5.0, 5.16, 37.66], [5.0, 1.0, 37.66], [2.39, 3.08, 37.56], [5.23, 7.25, 37.11], [0.88, 1.47, 36.6], [0.87, 4.69, 36.6], [3.82, 1.47, 36.0], [3.82, 4.69, 36.0], [2.29, 7.25, 35.49], [5.33, 3.08, 35.04], [2.05, 5.16, 34.94], [2.06, 1.0, 34.94], [4.66, 7.24, 34.84], [1.83, 3.08, 34.39], [0.29, 0.53, 33.88], [0.29, 5.64, 33.88], [3.21, 0.52, 33.27], [3.22, 5.66, 33.3], [4.75, 3.06, 32.78], [1.65, 7.24, 32.4], [4.97, 5.21, 32.2], [4.96, 0.97, 32.21], [2.41, 3.1, 32.09], [5.23, 7.24, 31.75], [0.84, 1.49, 31.13], [0.86, 4.69, 31.19], [3.81, 1.44, 30.56], [3.77, 4.68, 30.64], [1.89, 7.26, 29.94], [5.49, 3.09, 29.64], [2.06, 5.25, 29.59], [2.07, 0.96, 29.58], [5.52, 7.14, 28.41], [2.04, 3.09, 29.26], [0.38, 1.04, 28.19], [0.37, 5.01, 28.36]], "relaxed_positions_A": [[2.95, 4.87, 7.14], [2.95, 3.18, 7.56], [2.94, 1.29, 7.52], [2.94, 6.18, 8.53], [5.88, 3.94, 9.14], [1.6, 0.92, 8.92], [4.28, 0.91, 8.92], [4.34, 2.92, 8.89], [4.46, 7.41, 8.84], [1.55, 2.93, 8.89], [1.43, 7.41, 8.84], [2.94, 1.16, 10.29], [0.0, 0.96, 10.03], [0.0, 7.22, 10.1], [2.94, 3.12, 10.37], [2.94, 5.07, 10.4], [0.0, 5.3, 10.42], [5.88, 2.03, 11.74], [2.94, 8.23, 11.81], [4.4, 5.24, 11.75], [1.49, 5.24, 11.76], [1.31, 7.18, 11.74], [1.58, 3.22, 11.77], [4.57, 7.18, 11.74], [4.31, 3.22, 11.77], [0.0, 5.3, 13.08], [2.94, 5.11, 13.08], [2.94, 3.12, 13.22], [0.0, 7.28, 13.22], [0.0, 0.95, 13.35], [2.94, 1.14, 13.35], [2.94, 6.24, 14.69], [0.0, 4.16, 14.69], [1.47, 1.04, 14.69], [4.41, 1.04, 14.69], [4.28, 3.03, 14.69], [4.55, 7.38, 14.69], [1.61, 3.03, 14.69], [1.34, 7.38, 14.69], [2.94, 1.14, 16.03], [0.0, 0.95, 16.03], [0.0, 7.28, 16.16], [2.94, 3.12, 16.16], [2.94, 5.11, 16.3], [0.0, 5.3, 16.3], [0.0, 2.08, 17.63], [2.94, 0.0, 17.63], [4.41, 5.2, 17.63], [1.47, 5.2, 17.63], [1.34, 7.19, 17.63], [1.61, 3.22, 17.63], [4.55, 7.19, 17.63], [4.28, 3.22, 17.63], [0.0, 5.3, 18.97], [2.94, 5.11, 18.97], [2.94, 3.12, 19.1], [0.0, 7.28, 19.1], [0.0, 0.95, 19.24], [2.94, 1.14, 19.24], [2.94, 6.24, 20.57], [0.0, 4.16, 20.57], [1.47, 1.04, 20.57], [4.41, 1.04, 20.57], [4.28, 3.03, 20.57], [4.55, 7.38, 20.57], [1.61, 3.03, 20.57], [1.34, 7.38, 20.57], [2.94, 1.14, 21.91], [0.0, 0.95, 21.91], [0.0, 7.28, 22.05], [2.94, 3.12, 22.05], [2.94, 5.11, 22.18], [0.0, 5.3, 22.18], [5.89, 2.06, 23.53], [2.94, 8.29, 23.5], [4.42, 5.21, 23.52], [1.46, 5.21, 23.51], [1.33, 7.18, 23.52], [1.59, 3.22, 23.47], [4.56, 7.18, 23.53], [4.29, 3.21, 23.5], [5.88, 5.29, 24.88], [2.94, 5.07, 24.82], [2.92, 3.08, 24.89], [0.01, 7.26, 25.06], [0.01, 0.97, 25.17], [2.93, 1.15, 25.08], [2.91, 6.32, 26.34], [0.03, 4.29, 26.57], [1.45, 0.98, 26.52], [4.39, 1.03, 26.37], [4.36, 3.01, 26.49], [4.51, 7.44, 26.42], [1.59, 3.02, 26.33], [1.33, 7.39, 26.46], [3.05, 1.13, 27.73], [2.88, 3.33, 27.63], [3.23, 5.16, 27.88], [3.95, 1.19, 46.62], [3.94, 4.97, 46.62], [2.24, 7.25, 46.08], [5.12, 3.09, 45.93], [2.23, 5.18, 45.73], [2.24, 0.99, 45.73], [4.76, 7.25, 46.02], [1.66, 3.09, 45.65], [0.21, 0.56, 44.82], [0.21, 5.61, 44.82], [3.04, 0.74, 43.95], [3.04, 5.42, 43.95], [4.73, 3.08, 43.68], [1.66, 7.25, 43.23], [5.01, 5.16, 43.13], [5.01, 1.01, 43.13], [2.4, 3.08, 42.95], [5.19, 7.25, 42.58], [0.81, 1.5, 42.03], [0.81, 4.67, 42.02], [3.79, 1.48, 41.44], [3.79, 4.69, 41.44], [2.26, 7.25, 40.93], [5.31, 3.08, 40.48], [2.03, 5.16, 40.38], [2.03, 1.0, 40.38], [4.64, 7.25, 40.29], [1.8, 3.08, 39.83], [0.27, 0.53, 39.32], [0.27, 5.64, 39.32], [3.21, 0.53, 38.72], [3.21, 5.64, 38.72], [4.74, 3.08, 38.21], [1.7, 7.25, 37.76], [4.97, 5.17, 37.66], [4.97, 1.0, 37.66], [2.36, 3.08, 37.56], [5.2, 7.25, 37.11], [0.85, 1.48, 36.6], [0.85, 4.69, 36.6], [3.79, 1.48, 36.0], [3.79, 4.69, 36.0], [2.26, 7.25, 35.49], [5.31, 3.08, 35.04], [2.03, 5.16, 34.94], [2.03, 1.0, 34.94], [4.64, 7.25, 34.84], [1.8, 3.08, 34.39], [0.27, 0.53, 33.88], [0.27, 5.64, 33.88], [3.18, 0.52, 33.26], [3.19, 5.66, 33.28], [4.73, 3.06, 32.77], [1.62, 7.24, 32.4], [4.95, 5.21, 32.21], [4.94, 0.96, 32.21], [2.39, 3.1, 32.11], [5.21, 7.24, 31.74], [0.82, 1.49, 31.12], [0.84, 4.69, 31.19], [3.8, 1.44, 30.54], [3.77, 4.67, 30.62], [1.85, 7.27, 29.91], [5.48, 3.1, 29.66], [2.05, 5.25, 29.6], [2.06, 0.97, 29.58], [5.5, 7.14, 28.44], [2.02, 3.09, 29.26], [0.34, 1.04, 28.15], [0.35, 5.02, 28.36]], "largest_force_eV_per_A": 0.018}, "notes_on_the_results": {"warnings": ["ZnGa₂O₄'s bare levels, and so the dipole, are those of its partly filled plane, and may be far from a real surface's. So may the line-up, where the crystals hardly bond.", "In the slab of CaZrO₃, the elements' potentials have shifted from the bulk's by amounts that differ by 0.28 eV, and their mean places its edges.", "The joined cell has rearranged, moving an atom of Ca in CaZrO₃ by 1.3 Å, and another search could end elsewhere."]}, "run_times": ["structure search with the learned potential PET-MAD and D3 (168 atoms): 478 s on 16 vCPUs (Intel Xeon).", "r²SCAN+rVV10 potentials and edges of a bulk crystal in our DFT code, 2 runs (14 to 20 atoms): 4 to 6 s each on 16 vCPUs (AMD EPYC).", "HSE06 band edges of a bulk crystal in our DFT code (14 atoms): 18 s on 16 vCPUs (Intel Xeon).", "HSE06 band edges of a bulk crystal in our DFT code (20 atoms): 22 s on 60 vCPUs (AMD EPYC).", "r²SCAN+rVV10 relaxation of a slab in our DFT code, 3 runs (70 to 168 atoms): 59 to 830 s each on 16 vCPUs (AMD EPYC, Intel Xeon).", "r²SCAN+rVV10 single point of a slab in our DFT code, 3 runs (70 to 168 atoms): 77 to 325 s each on 16 vCPUs (Intel Xeon)."]}